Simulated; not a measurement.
{"film": "amorphous In–Zn oxide (In:Zn = 1:3)", "defect": "one F in place of an O", "series": "F atoms in place of O in amorphous In–Zn oxide (In:Zn = 1:3), from site to site", "method": "Plane-wave PAW DFT in our DFT code, at the one k-point (¼, ¼, ¼) and at the film's own fixed lattice. r²SCAN found the structures, with the middle of a smooth cutoff at 330 eV in the searches and then at 540 eV. HSE06, DD-PBE0 and HISS are single points at those structures, at 510 eV. DD-PBE0 has 1/ε∞ = 0.252 of exact exchange, by the film's calculated ε∞, and HISS is a double range-separated hybrid. An even number of electrons was relaxed without spin, and then tested for a lower magnetic state in r²SCAN, but not in the hybrids. \"HSE06, relaxed\" is no single point, but has each structure converged again in HSE06. At each charge DFT relaxed starting structures about the site. Where a first round of those gave a form of the wanted sort, with an even number of electrons, a learned potential proposed more. The lowest form of that sort was taken, which needn't be the lowest in the cell. Where hops were searched, it then settled, step by step, into any lower minimum that it reaches with its charge kept, either over less than 0.2 eV or, if that minimum is no hop away, by a way no higher than its lowest hop. The film wasn't annealed about it. At +1 it's the ion F⁻ at the chosen O's site, or within 2.5 Å of it. At −1, r²SCAN searched for a form that traps two further electrons on metals, of which one lies within 4.2 Å of that site or of the ion. Where there is none, or the level (+1/−1) lies over the conduction edge, it's a shallow donor as far as this search shows, and any such trap is at most metastable. Its starts had the ion at or beside its site, so that form and level are for an ion that has had no time to diffuse away. Parting into a neutral vacancy and a distant ion is often lower, and is estimated apart, where both were calculated. That adds the vacancy's formation energy to that of the added ion that is its cell's lowest in r²SCAN, with no interaction or barrier. Charge 0 wasn't searched, since all three traps of one electron that we tested gave it to the band in a larger cell. A hop moves the defect by over 1.5 Å, or changes which anions are bonded to each other. It keeps its charge all the way, and in r²SCAN has a barrier back of at least 0.15 eV. Ways on which the charge leaves for a band weren't aimed at, and don't count. A move of under 2.5 Å counts only if the ion both loses a metal and gains one. Changing places with an O was hardly searched. A hop may only cross the void that it's in, and leaving that can take several times as much, so the lowest doesn't show how mobile it is. Its hops were aimed at places between the film's atoms. Most leave its own site vacant, though an O may move in. Those by way of a second vacancy, which may be far lower, weren't searched. A hop's barrier is r²SCAN's highest saddle over the start, with no zero-point energy or correction for images. Where it has several, those within 0.1 eV of that one were tested too, and some lower ones, as where its prefactor is large. Its rate adds the waiting time over any of them that lengthens the wait by a quarter or more in some method. An untested one may still be the slowest. A rate is along that one way, and counts no time in any minimum but the start. A hop's end may fall further. A single hop may be undone, so these aren't the activation energies of diffusion. Climbing-image nudged elastic bands (NEBs) ran towards the likeliest neighbouring minima. A saddle was sought at each hump, and any that converged was relaxed down both sides, until saddles, or NEBs with no hump, joined the two ends, or a few rounds had run. The lowest hops found are given, with each sort of end in turn. Rates are from harmonic transition-state theory with quantum modes and no thermal expansion, times Skodje and Truhlar's tunnelling factor for a parabolic barrier. A prefactor is one saddle's rate divided by exp(−barrier/kT), so it includes the zero-point energy, which the barrier leaves out. Every method's rate has r²SCAN's prefactor, in which any other mode within 15 cm⁻¹ of zero counts as 15. The modes are the whole cell's, at the lower cutoff. Structures and charges are r²SCAN's. A way that was still unjoined after a few rounds of NEBs was dropped, unless those put it under every joined hop, in which case more were run. In, Ga and Zn count as bonded to O, F or N within 2.65, 2.35 and 2.5 Å, and to Cl within 0.35 more. Two anions are bonded within 2.1 Å, or 2.3 with Cl. A metal's count of O leaves out an added O₂. Its bond to O is broken or made if it passes that length by 0.15 Å on both sides.", "film's_making": "The film is modelled by 7 cubic, periodic and stoichiometric cells of 153 atoms, with no surface and no hydrogen of their own. A learned potential cooled each from a melt, at 30 K/ps from 1,900 to 700 K, at no pressure. Most compositions were cooled more slowly, but those like this one then tend to crystallise. 3 more of this film's cells were dropped for beginning to crystallise. r²SCAN relaxed the cells to zero pressure, though a cube keeps a shear stress of about 1 GPa, and aged them: it put a vacancy (neutral, and +2) or a proton at each O, or a hydride beside each metal atom, relaxed, undid that and relaxed again, and kept any form that was over 0.04 eV lower with no O–O or metal–metal bond. A wider search can still find lower ones. A sputtered or ALD film isn't made so, and its structure may differ.", "known_errors": "At 14 sites of seven such defects in two compositions, r²SCAN's search was repeated with about twice the starts and paths. Two, of F and Cl in an O's place, found lower starts and hadn't ended. Of the others' 14 lowest barriers, eight stayed within 0.05 eV, and six fell, by 3 to 23%, so a lower hop is often missed. Converged again in cells four times as large, in r²SCAN at the lower cutoff, 13 barriers moved by 0.06 eV (root mean square; 4% of their mean), and one of them by about 20%. Another, which moves 26 atoms, didn't converge there. At the same structures, 94 r²SCAN barriers, none of them O₂'s, differed in VASP by 0.05 eV (root mean square; 4% of their mean), and the oxide ion's by 9%. Against the RPA at the same structures, 131 barriers of F, Cl, N₂ and the oxide ion differed by 8% in r²SCAN, 4% in HSE06, 5% in DD-PBE0 and 14% in HISS (root mean squares, over their mean of 1.3 eV). These defects' prefactors weren't tested, and nor was the harmonic approximation.", "lab_check": "We know of no measured barrier or rate that is surely this defect's, so these values are unchecked.", "cell": {"atoms": "In18 Zn54 O81", "side_Å": 12.4, "film's_density_g/cm³": 6.03}, "site": "cell 5, site 138 (In3Zn), an O that was chosen at random, apart from its cell's others", "charges": [{"charge": "+1", "start": {"it_is": "a fluoride ion", "its_anions": [{"atom": "F", "its_metals_(and_how_many_O_each_has)": "In at 2.08 Å (4 O), In at 2.18 Å (4 O)", "Bader_charge_e": -0.78}]}, "search": "18 relaxations at neighbouring places, 12 NEBs and 17 saddles, some of which may be the same", "hops": [{"hop": "F moves to another place", "its_move_Å": 3.02, "its_metals": {"kept": "none", "lost": "In2", "gained": "InZn2"}, "from_its_site_at_the_start_and_the_end_Å": [0.2, 3.0], "an_O_ends_within_1_Å_of_where_it_was": false, "saddles_on_the_way": 1, "film's_change": {"furthest_move": "F by 3.02 Å", "move_over_0.5_Å": "1 F and 1 O", "bonds_broken": "1 In–O and 1 Zn–O", "bonds_made": "2 In–O"}, "saddle": {"its_unstable_mode_moves_most": "F", "its_anions": [{"atom": "F", "its_metals_(and_how_many_O_each_has)": "Zn at 1.92 Å (3 O), Zn at 1.93 Å (3 O)", "Bader_charge_e": -0.78}], "atoms_within_3.5_Å_of_the_moving_F_xyz": "F 0.00 0.00 0.00; Zn -0.46 -1.79 -0.50; Zn 1.55 0.50 1.04; O 0.68 1.16 -1.95; O -1.48 -1.54 1.21; In -1.25 2.08 -1.45; O 0.84 0.09 2.86; O 1.27 2.47 1.26; O 3.03 -0.31 0.16; Zn -1.01 -0.58 2.82; O -2.87 1.19 -0.29; Zn -3.07 -0.60 0.65; In 2.69 -0.48 -2.00; O -1.37 -2.26 -2.15", "imaginary_wavenumber_cm⁻¹": 60}, "end": {"it_is": "a fluoride ion", "its_anions": [{"atom": "F", "its_metals_(and_how_many_O_each_has)": "Zn at 1.87 Å (3 O), Zn at 2.06 Å (3 O), In at 2.23 Å (5 O)", "Bader_charge_e": -0.78}]}, "end_over_the_start_eV": {"r²SCAN": 0.76, "HSE06": 0.78, "DD-PBE0": 0.78, "HISS": 0.79, "HSE06, relaxed": 0.79}, "barrier_eV": {"r²SCAN": 1.33, "HSE06": 1.42, "DD-PBE0": 1.42, "HISS": 1.56, "HSE06, relaxed": 1.42}, "barrier's_range_across_methods": {"eV": 0.22, "percent_of_their_mean": 16}, "zero-point_change_eV": -0.03, "rates": {"100 °C": {"prefactor_THz": 6.3, "log10_of_the_rate_per_second": {"r²SCAN": -5.2, "HSE06": -6.3, "DD-PBE0": -6.3, "HISS": -8.2, "HSE06, relaxed": -6.3}, "range_in_decades": 3.0}, "250 °C": {"prefactor_THz": 5.7, "log10_of_the_rate_per_second": {"r²SCAN": -0.1, "HSE06": -0.9, "DD-PBE0": -0.9, "HISS": -2.2, "HSE06, relaxed": -0.9}, "range_in_decades": 2.2}, "400 °C": {"prefactor_THz": 5.5, "log10_of_the_rate_per_second": {"r²SCAN": 2.8, "HSE06": 2.1, "DD-PBE0": 2.1, "HISS": 1.1, "HSE06, relaxed": 2.1}, "range_in_decades": 1.7}}}], "barriers_of_the_other_hops_that_were_found,_in_r²SCAN_at_the_lower_cutoff_eV": [1.48, 1.8, 2.14], "notes": ["r²SCAN's search also met a minimum 0.14 eV under the start, with the defect 3.3 Å away and 4 of the atoms moved by over 0.5 Å."]}], "note_on_the_runs": "A run of rough relaxations has up to four, with the time of all and the steps of the longest.", "run_times": ["rough r²SCAN relaxations of a search, in our DFT code, 5 runs (153 atoms): 419 to 1,047 s each on 4 vCPUs (AMD EPYC, Intel Xeon).", "rough r²SCAN bands, with their saddles and descents, in our DFT code, 12 runs (153 atoms): 448 to 4,951 s each on 4 vCPUs (AMD EPYC, Intel Xeon).", "r²SCAN saddle search and single point, in our DFT code (153 atoms): 163 s on 8 vCPUs (AMD EPYC).", "single points in HSE06, DD-PBE0, HISS, with the search for lower states, in our DFT code, 2 runs (153 atoms): 38 to 51 s each on one H100.", "HSE06 saddle search and single point, in our DFT code (153 atoms): 36 s on one H100.", "r²SCAN relaxation and single point, in our DFT code (153 atoms): 213 s on 8 vCPUs (Intel Xeon).", "HSE06 relaxation and single point, in our DFT code (153 atoms): 20 s on one H100.", "the whole cell's rough r²SCAN force constants, by finite differences, in our DFT code, 2 runs (153 atoms): 156 to 158 s each on one H100."]}